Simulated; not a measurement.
{"formula": "Sc2RuSn2", "space_group": "C2/m", "property": "orbital make-up of the electronic states", "method": {"name": "r²SCAN, with Löwdin's projections of the states", "program": "our DFT code", "known_error": "In our tests on 61 crystals, our DFT code and VASP agreed within 0.05 eV on a centre and 1 point on a share nine times in ten, but another choice of orbitals often changes a share by 10 to 60% of itself, and typically moves a centre by 0.1 eV, or by 0.3 for an early metal's d and 0.7 for a metal's p."}, "notes": ["Our DFT code projects the states on free atoms' orbitals, made orthogonal by Löwdin's method, and our own script averages over energy, so counts and shares are approximate.", "A shell's centre is the mean energy of the middle 80% of its filled states, over all its element's atoms, and its marks are the means around their 10% and 90% points. Its count includes its share of the bonds, so a formally empty shell has one too.", "Energies are from the Fermi level, and states are counted down to −12 eV, or −17 for Sc 3d, Sn 5s and Sn 5p. A shell may have gaps between its marks, so its centre is a mean and needn't be a level. Weight in a distant band can pull a mark far out, and the centre too.", "Densities of states are of both spins, and are converged to about 5%, except beside narrow peaks and in dips. Those at the Fermi level are averaged over about 0.1 eV, so beside a steep edge they take in its tail.", "The rest of the states lies in shells that aren't named, such as most elements' outer s, or in no orbital, as between the atoms. Most metals' empty p shells aren't projected on, so their neighbours' counts and shares take in part of that weight.", "The d shell of Sc is wide enough to take in part of the neighbours' states, so its weight in the filled states and at the Fermi level can be too high.", "These states are calculated without spin–orbit coupling, which would split Sn 5p."], "caution": "The crystal's structure or ground state is in some doubt; see the notes after the results.", "structure": {"cell": {"a": 10.438, "b": 4.283, "c": 10.553, "beta": 114.61}, "sites": [["Sc", "4i", -0.0093, 0, 0.3261], ["Sc", "4i", 0.1794, 0, 0.1339], ["Ru", "4i", 0.2842, 0, 0.6793], ["Sn", "4i", 0.3453, 0, 0.4518], ["Sn", "4i", 0.4564, 0, 0.1119]], "relaxed_in": "r²SCAN", "starting_structure": "a guess, made by putting other elements into a structure that a learned potential had relaxed, and scaling its cell"}, "values": {"filled_shells": {"Sc 3d": {"electrons_per_atom": 1.8, "centre_eV": -1.71, "lower_mark_eV": -5.0, "upper_mark_eV": -0.3}, "Ru 4d": {"electrons_per_atom": 7.6, "centre_eV": -1.97, "lower_mark_eV": -3.7, "upper_mark_eV": -0.8}, "Sn 5s": {"electrons_per_atom": 1.4, "centre_eV": -7.8, "lower_mark_eV": -9.5, "upper_mark_eV": -4.0}, "Sn 5p": {"electrons_per_atom": 3.0, "centre_eV": -2.81, "lower_mark_eV": -5.6, "upper_mark_eV": -0.8}}, "states_at_the_fermi_level_per_eV_per_atom": 0.45, "mean_states_per_eV_per_atom_in_ranges_from_the_fermi_level": {"−1.5 to 0 eV": 0.84, "−0.3 to 0 eV": 0.57, "0 to 0.3 eV": 0.54, "0 to 1.5 eV": 0.63}, "shares_at_the_fermi_level_percent": {"Sc 3d": 48, "Ru 4d": 24, "Sn 5p": 19, "Sn 5s": 2, "the rest": 7}, "states_at_the_fermi_level_per_eV_per_atom_of_its_element": {"Sc 3d": 0.54, "Ru 4d": 0.55, "Sn 5s": 0.019, "Sn 5p": 0.22}}, "ground_state": {"method": "r²SCAN", "program": "our DFT code", "energy_above_hull_meV_per_atom": 96, "magnetic_order": "none"}, "notes_on_the_results": {"notes": ["Within 1.5 eV of the Fermi level the density of states, per eV and atom and averaged over about 0.1 eV, is highest (1.36) at −1.15 eV. Within 1.5 eV of the Fermi level it is lowest (0.45) at the Fermi level.", "The remaining notes are on the crystal's structure and ground state.", "The crystal's relaxation moved far from the starting structure."]}, "run_times": {"this_property": ["Our DFT code, r²SCAN single point with density of states (10 atoms, 9×9×9 k-mesh, 17×17×17 k-mesh for the density of states): 1.8 min on 16 vCPUs (AMD EPYC)."]}}